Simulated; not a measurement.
{"material": "Fm-3m CeO₂(111) on I4/mcm CsN₃(100)", "family": "junctions of semiconductors and insulators", "design": {"substrate": "CsN3", "film": "CeO2", "fit": 1}, "method": "One abrupt interface between two stoichiometric slabs in vacuum, at 0 K, with the film strained to the substrate. Indices are on the axes of each space group's standard setting. Each crystal was relaxed beforehand in r²SCAN+rVV10 in VASP. The learned potential PET-MAD ranked its faces and endings, and with D3 chose the arrangement, and but for magnetic metals and some other magnets set the film's thinning and inner displacements and each slab's far face, which DFT holds as they are. r²SCAN+rVV10 in our DFT code (PAW, 480 eV, dipole correction) relaxed up to 6 Å on each side of the interface, and the same atoms of each slab alone, for up to three pairs of endings. The values are those of the pair with the highest work of separation less the cost of its two cuts, which is the potential's less what the bare slabs gain in DFT. Band edges are those of the unstrained bulk crystals in HSE06, plus any spin–orbit shift from r²SCAN in VASP, lined up by the atoms' potentials in each slab's middle, and followed to the interface along any field there.", "check_against_measurements": {"summary": "The valence offsets were compared with published measurements on 103 pairs, whatever face was measured, and the conduction offsets on 40, many of them derived from measured gaps. They were 0.91 and 0.93 eV off (root mean square). Half of the valence offsets were within 0.38 eV, but 19 missed by over 1 eV, and the worst by 3.9 eV. Sorted afterwards, those with a face that is said to be made neutral by a partly filled plane, or with a warning of a field, did no better than predicting no change, and those with a gap of over 6 eV were about 1.2 eV off. The work and the dipole are unchecked. About a fifth of the library was added after this comparison: most of its magnets, ordered alloys and semimetals, every crystal of over 24 atoms, and those with Pr, Nd or a noble gas.", "properties": {"valence offset": {"bar": "missed, with a mean error in a change of 0.92 eV, against a bar of 0.35 and 1.76 for predicting no change", "least_change_taken_as_resolved": "0.95 eV"}, "conduction offset": {"bar": "missed, with a mean error in a change of 0.70 eV, against a bar of 0.35 and 1.42 for predicting no change", "least_change_taken_as_resolved": "0.95 eV"}}}, "known_limit": "Our DFT code often warns that a k-mesh, which is shifted off Γ, lacks the crystal's symmetry. For 107 bulk crystals with that warning, the HSE06 gaps were within 0.1 eV of VASP's. Its effect on the slabs is untested.", "warnings": ["Nothing tests how far the two crystals would react in time, or whether this interface could be grown. Other faces, endings or oxygen contents can give very different values."], "substrate": {"formula": "CsN3", "space_group": "I4/mcm", "lattice_lengths_A": [6.496, 6.496, 7.977], "face": "(100)", "cells_in_the_ending": 1, "outer_planes_before_relaxing": "N₂, Cs₂N₂ at 0.8 Å, N₂ at 1.7 Å", "on_the_relaxed_bare_face": "each element's outermost atom lies at a depth of 0.0 Å for N and 0.7 Å for Cs", "hse06_gap_eV": 5.4, "r2scan_rvv10_gap_without_spin_orbit_coupling_eV": 4.51, "spin_orbit_coupling_included": true, "bare_ionisation_energy_eV": 5.91, "bare_electron_affinity_eV": 0.51}, "film": {"formula": "CeO2", "space_group": "Fm-3m", "lattice_lengths_A": [5.422, 5.422, 5.422], "face": "(111)", "cells_in_the_ending": 1, "outer_planes_before_relaxing": "O, Ce at 0.8 Å, O at 1.6 Å", "on_the_relaxed_bare_face": "each element's outermost atom lies at a depth of 0.0 Å for O and 0.8 Å for Ce", "note": "The lattice lengths are the unstrained crystal's, and the bare levels the strained film's.", "hse06_gap_eV": 3.48, "r2scan_rvv10_gap_without_spin_orbit_coupling_eV": 2.23, "spin_orbit_coupling_included": true, "bare_ionisation_energy_eV": 7.22, "bare_electron_affinity_eV": 3.75}, "fit": "4 cells of CeO₂(111) on 1 of CsN₃(100), with [1-21] along [010], in 51.8 Å² and 120 atoms; the film is strained by +4.0% and −2.2% in the plane and −0.7% along its normal", "values": {"valence_offset_eV": -0.42, "conduction_offset_eV": -2.34, "work_of_separation_J_per_m2": 0.41, "shortest_distance_across_A": 2.73, "interface_dipole_eV": 0.9, "alignment": "staggered (type II), with the lower conduction edge in CeO₂ and the higher valence edge in CsN₃"}, "standard_errors": {}, "definitions": {"valence_offset_eV": "The film's valence edge less the substrate's.", "conduction_offset_eV": "The film's conduction edge less the substrate's.", "work_of_separation_J_per_m2": "The energy to part the interface into two relaxed slabs, with the film still strained.", "shortest_distance_across_A": "The shortest distance between an atom of the substrate and one of the film.", "interface_dipole_eV": "How far joining raises the film's levels against the substrate's, from where a common vacuum level puts them."}, "search": ["the learned potential PET-MAD, with D3's dispersion, relaxed 32 placings, and has a work of separation of 0.52 J/m² for this one", "CsN₃ ends, before relaxing and in one cell of its face, in N₂, Cs₂N₂ at 0.8 Å, N₂ at 1.7 Å", "CeO₂ ends, before relaxing and in one cell of its face, in O, Ce at 0.8 Å, O at 1.6 Å"], "other_endings": [], "bonding": "shortest distance across 2.73 Å (Ce–N, the film's atom first); contacts within 1.17 times their covalent radii and 0.7 Å of both atoms' shortest: Ce–N 3.9 per nm² at 2.73–2.79 Å, O–Cs 5.8 per nm² at 3.16–3.34 Å", "structure": {"cell_A": [[6.496, 0.0, 0.0], [0.0, 7.977, 0.0], [0.0, 0.0, 50.4]], "symbols": "N N Cs Cs N N N N N N Cs Cs N N N N N N Cs Cs N N N N N N Cs Cs N N N N N N Cs Cs N N N N N N Cs Cs N N N N O Ce O O Ce O O Ce O O Ce O O Ce O O Ce O O Ce O O Ce O O Ce O O Ce O O Ce O O Ce O O Ce O O Ce O O Ce O O Ce O O Ce O O Ce O O Ce O O Ce O O Ce O O Ce O O Ce O O Ce O", "substrate_atoms": 48, "positions_from_the_learned_potential_A": [[0.91, 7.94, 6.98], [5.59, 3.95, 7.01], [3.26, 5.97, 7.61], [3.24, 1.97, 7.61], [6.49, 7.96, 7.72], [0.01, 3.97, 7.73], [5.57, 0.0, 8.46], [0.95, 3.98, 8.45], [4.05, 3.97, 10.02], [2.45, 7.95, 10.02], [0.0, 1.99, 10.86], [6.49, 5.98, 10.86], [3.23, 3.98, 10.87], [3.27, 7.97, 10.87], [2.41, 3.99, 11.71], [4.09, 0.0, 11.71], [0.84, 0.0, 13.28], [5.66, 3.99, 13.28], [3.25, 5.98, 14.12], [3.25, 1.99, 14.12], [0.0, 0.0, 14.12], [0.0, 3.99, 14.12], [5.66, 0.0, 14.96], [0.84, 3.99, 14.96], [4.09, 3.99, 16.53], [2.41, 0.0, 16.53], [0.0, 1.99, 17.37], [0.0, 5.98, 17.37], [3.25, 3.99, 17.37], [3.25, 0.0, 17.37], [2.41, 3.99, 18.21], [4.09, 0.0, 18.21], [0.84, 0.0, 19.78], [5.66, 3.99, 19.78], [3.26, 5.98, 20.71], [3.24, 1.98, 20.66], [6.5, 7.98, 20.6], [0.01, 3.98, 20.59], [5.66, 7.98, 21.43], [0.86, 3.98, 21.41], [4.05, 3.89, 23.12], [2.41, 0.15, 23.19], [6.45, 2.0, 23.84], [0.09, 5.98, 23.75], [3.14, 3.96, 23.85], [3.15, 7.5, 23.86], [2.21, 4.03, 24.56], [3.88, 6.86, 24.49], [4.01, 2.17, 43.42], [5.19, 4.16, 42.67], [6.24, 2.17, 41.88], [5.22, 4.16, 40.38], [6.31, 2.17, 39.59], [4.15, 2.17, 38.83], [6.37, 2.17, 37.27], [4.2, 2.17, 36.5], [5.28, 4.16, 35.72], [4.21, 2.17, 34.16], [5.28, 4.16, 33.39], [6.36, 2.17, 32.61], [5.34, 4.16, 31.06], [6.42, 2.19, 30.31], [4.24, 2.18, 29.51], [6.48, 2.2, 28.06], [4.32, 2.13, 27.24], [5.59, 4.09, 26.3], [4.01, 6.16, 43.42], [5.19, 0.18, 42.67], [6.24, 6.16, 41.88], [5.22, 0.17, 40.38], [6.31, 6.16, 39.59], [4.15, 6.16, 38.83], [6.37, 6.16, 37.27], [4.2, 6.16, 36.5], [5.28, 0.17, 35.72], [4.21, 6.16, 34.16], [5.28, 0.17, 33.39], [6.36, 6.16, 32.61], [5.34, 0.17, 31.05], [6.4, 6.14, 30.28], [4.22, 6.12, 29.54], [6.36, 6.17, 27.98], [4.24, 6.18, 27.16], [5.55, 0.33, 26.38], [0.76, 4.16, 43.42], [1.95, 6.16, 42.67], [2.99, 4.16, 41.88], [1.97, 6.16, 40.38], [3.06, 4.17, 39.59], [0.9, 4.16, 38.83], [3.12, 4.16, 37.27], [0.95, 4.16, 36.5], [2.03, 6.16, 35.72], [0.96, 4.16, 34.16], [2.03, 6.16, 33.39], [3.11, 4.16, 32.61], [2.07, 6.16, 31.08], [3.17, 4.17, 30.28], [1.04, 4.2, 29.49], [3.29, 4.16, 27.9], [1.07, 4.16, 27.16], [2.09, 6.22, 26.57], [0.76, 0.17, 43.42], [1.95, 2.17, 42.67], [2.99, 0.17, 41.88], [1.97, 2.17, 40.38], [3.06, 0.18, 39.59], [0.9, 0.17, 38.83], [3.12, 0.17, 37.27], [0.95, 0.17, 36.5], [2.03, 2.17, 35.72], [0.96, 0.17, 34.16], [2.03, 2.17, 33.39], [3.11, 0.17, 32.61], [2.07, 2.17, 31.07], [3.19, 0.16, 30.31], [1.03, 0.16, 29.51], [3.34, 0.13, 28.02], [1.07, 0.19, 27.27], [2.19, 2.0, 26.52]], "relaxed_positions_A": [[0.91, 7.94, 6.98], [5.59, 3.95, 7.01], [3.26, 5.97, 7.61], [3.24, 1.97, 7.61], [6.49, 7.96, 7.72], [0.01, 3.97, 7.73], [5.57, 0.0, 8.46], [0.95, 3.98, 8.45], [4.05, 3.97, 10.02], [2.45, 7.95, 10.02], [0.0, 1.99, 10.86], [6.49, 5.98, 10.86], [3.23, 3.98, 10.87], [3.27, 7.97, 10.87], [2.41, 3.99, 11.71], [4.09, 0.0, 11.71], [0.84, 0.0, 13.28], [5.66, 3.99, 13.28], [3.25, 5.98, 14.12], [3.25, 1.99, 14.12], [0.0, 0.0, 14.12], [0.0, 3.99, 14.12], [5.66, 0.0, 14.96], [0.84, 3.99, 14.96], [4.09, 3.99, 16.53], [2.41, 0.0, 16.53], [0.0, 1.99, 17.37], [0.0, 5.98, 17.37], [3.25, 3.99, 17.37], [3.25, 0.0, 17.37], [2.41, 3.99, 18.21], [4.09, 0.0, 18.21], [0.84, 0.0, 19.78], [5.66, 3.99, 19.78], [3.26, 5.97, 20.69], [3.24, 1.98, 20.64], [6.48, 7.98, 20.59], [0.01, 3.97, 20.59], [5.63, 7.98, 21.41], [0.87, 3.95, 21.41], [4.0, 3.87, 23.09], [2.42, 0.12, 23.21], [6.42, 1.98, 23.8], [0.09, 5.96, 23.7], [3.1, 3.96, 23.85], [3.17, 7.47, 23.88], [2.2, 4.05, 24.59], [3.92, 6.83, 24.51], [4.02, 2.18, 43.43], [5.21, 4.17, 42.68], [6.26, 2.18, 41.89], [5.24, 4.17, 40.39], [6.32, 2.18, 39.6], [4.16, 2.18, 38.84], [6.38, 2.18, 37.28], [4.21, 2.18, 36.51], [5.29, 4.17, 35.73], [4.22, 2.18, 34.17], [5.3, 4.17, 33.4], [6.37, 2.18, 32.62], [5.36, 4.17, 31.06], [6.43, 2.2, 30.31], [4.25, 2.19, 29.51], [6.47, 2.21, 28.05], [4.33, 2.16, 27.23], [5.6, 4.09, 26.26], [4.02, 6.17, 43.43], [5.21, 0.19, 42.68], [6.26, 6.17, 41.89], [5.24, 0.18, 40.39], [6.32, 6.17, 39.6], [4.16, 6.17, 38.84], [6.38, 6.17, 37.28], [4.21, 6.17, 36.51], [5.29, 0.18, 35.73], [4.22, 6.17, 34.17], [5.3, 0.18, 33.4], [6.37, 6.17, 32.62], [5.34, 0.18, 31.06], [6.41, 6.15, 30.28], [4.23, 6.14, 29.53], [6.35, 6.17, 27.96], [4.26, 6.2, 27.15], [5.56, 0.34, 26.36], [0.77, 4.17, 43.43], [1.96, 6.17, 42.68], [3.01, 4.17, 41.89], [1.99, 6.17, 40.39], [3.07, 4.18, 39.6], [0.91, 4.17, 38.84], [3.14, 4.17, 37.28], [0.96, 4.17, 36.51], [2.04, 6.17, 35.73], [0.97, 4.17, 34.17], [2.05, 6.17, 33.4], [3.12, 4.17, 32.62], [2.08, 6.16, 31.08], [3.18, 4.19, 30.28], [1.06, 4.21, 29.47], [3.31, 4.17, 27.89], [1.09, 4.16, 27.15], [2.1, 6.23, 26.59], [0.77, 0.18, 43.43], [1.96, 2.18, 42.68], [3.01, 0.18, 41.89], [1.99, 2.18, 40.39], [3.07, 0.19, 39.6], [0.91, 0.18, 38.84], [3.14, 0.18, 37.28], [0.96, 0.18, 36.51], [2.04, 2.18, 35.73], [0.97, 0.18, 34.17], [2.05, 2.18, 33.4], [3.12, 0.18, 32.62], [2.08, 2.19, 31.07], [3.19, 0.17, 30.31], [1.04, 0.17, 29.52], [3.35, 0.16, 28.0], [1.07, 0.21, 27.27], [2.19, 2.04, 26.53]], "largest_force_eV_per_A": 0.026}, "run_times": ["structure search with the learned potential PET-MAD and D3 (120 atoms): 317 s on 16 vCPUs (Intel Xeon).", "r²SCAN+rVV10 potentials and edges of a bulk crystal in our DFT code (8 atoms): 6 s on 16 vCPUs (AMD EPYC).", "HSE06 band edges of a bulk crystal in our DFT code (8 atoms): 7 s on 16 vCPUs (AMD EPYC).", "r²SCAN+rVV10 potentials and edges of a bulk crystal in our DFT code (3 atoms): 14 s on 16 vCPUs (AMD EPYC).", "HSE06 band edges of a bulk crystal in our DFT code (3 atoms): 74 s on 16 vCPUs (AMD EPYC).", "r²SCAN+rVV10 relaxation of a slab in our DFT code, 2 runs (72 to 120 atoms): 435 to 6,103 s each on 16 vCPUs (Intel Xeon).", "r²SCAN+rVV10 single point of a slab in our DFT code, 2 runs (72 to 120 atoms): 419 to 3,262 s each on 16 vCPUs (Intel Xeon).", "r²SCAN+rVV10 relaxation of a slab in our DFT code (48 atoms): 37 s on 16 vCPUs (Intel Xeon).", "r²SCAN+rVV10 single point of a slab in our DFT code (48 atoms): 30 s on 16 vCPUs (Intel Xeon)."]}